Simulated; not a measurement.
{"material": "P4₂/nmc ZrO₂(001) on I-42m Cu₂ZnGeSe₄(001)", "family": "junctions of semiconductors and insulators", "design": {"substrate": "Cu2ZnGeSe4", "film": "ZrO2 P4_2/nmc", "fit": 1}, "method": "One abrupt interface between two stoichiometric slabs in vacuum, at 0 K, with the film strained to the substrate. Indices are on the axes of each space group's standard setting. Each crystal was relaxed beforehand in r²SCAN+rVV10 in VASP. The learned potential PET-MAD ranked its faces and endings, and with D3 chose the arrangement, and but for magnetic metals and some other magnets set the film's thinning and inner displacements and each slab's far face, which DFT holds as they are. r²SCAN+rVV10 in our DFT code (PAW, 480 eV, dipole correction) relaxed up to 6 Å on each side of the interface, and the same atoms of each slab alone, for up to three pairs of endings. The values are those of the pair with the highest work of separation less the cost of its two cuts, which is the potential's less what the bare slabs gain in DFT. Band edges are those of the unstrained bulk crystals in HSE06, plus any spin–orbit shift from r²SCAN in VASP, lined up by the atoms' potentials in each slab's middle, and followed to the interface along any field there.", "check_against_measurements": {"summary": "The valence offsets were compared with published measurements on 103 pairs, whatever face was measured, and the conduction offsets on 40, many of them derived from measured gaps. They were 0.91 and 0.93 eV off (root mean square). Half of the valence offsets were within 0.38 eV, but 19 missed by over 1 eV, and the worst by 3.9 eV. Sorted afterwards, those with a face that is said to be made neutral by a partly filled plane, or with a warning of a field, did no better than predicting no change, and those with a gap of over 6 eV were about 1.2 eV off. The work and the dipole are unchecked. About a fifth of the library was added after this comparison: most of its magnets, ordered alloys and semimetals, every crystal of over 24 atoms, and those with Pr, Nd or a noble gas.", "properties": {"valence offset": {"bar": "missed, with a mean error in a change of 0.92 eV, against a bar of 0.35 and 1.76 for predicting no change", "least_change_taken_as_resolved": "0.95 eV"}, "conduction offset": {"bar": "missed, with a mean error in a change of 0.70 eV, against a bar of 0.35 and 1.42 for predicting no change", "least_change_taken_as_resolved": "0.95 eV"}}}, "warnings": ["Nothing tests how far the two crystals would react in time, or whether this interface could be grown. Other faces, endings or oxygen contents can give very different values."], "caution": "Some of these results are doubtful; see the notes after them.", "substrate": {"formula": "Cu2ZnGeSe4", "space_group": "I-42m", "lattice_lengths_A": [5.562, 5.562, 11.136], "face": "(001)", "cells_in_the_ending": 1, "outer_planes_before_relaxing": "Cu, Se₂ at 1.3 Å, ZnGe at 2.8 Å (the cut goes through a plane of Cu₂, and leaves it partly filled, with Cu)", "on_the_relaxed_bare_face": "each element's outermost atom lies at a depth of 0.0 Å for Cu, 0.2 Å for Se, 1.6 Å for Zn and 1.7 Å for Ge", "hse06_gap_eV": 0.8, "r2scan_rvv10_gap_without_spin_orbit_coupling_eV": 0.11, "spin_orbit_coupling_included": true, "bare_ionisation_energy_eV": 5.19, "bare_electron_affinity_eV": 4.39}, "film": {"formula": "ZrO2", "space_group": "P4_2/nmc", "lattice_lengths_A": [3.596, 3.596, 5.201], "face": "(001)", "cells_in_the_ending": 1, "outer_planes_before_relaxing": "O, Zr at 1.0 Å, O at 2.1 Å, O at 2.6 Å", "on_the_relaxed_bare_face": "each element's outermost atom lies at a depth of 0.0 Å for O and 1.0 Å for Zr", "note": "The lattice lengths are the unstrained crystal's, and the bare levels the strained film's.", "hse06_gap_eV": 5.69, "r2scan_rvv10_gap_without_spin_orbit_coupling_eV": 4.58, "spin_orbit_coupling_included": true, "bare_ionisation_energy_eV": 8.96, "bare_electron_affinity_eV": 3.27}, "fit": "5 cells of ZrO₂(001) on 2 of Cu₂ZnGeSe₄(001), with [2-10] along [110], in 61.9 Å² and 169 atoms; the film is strained by −2.2% and −2.2% in the plane and +1.1% along its normal", "values": {"valence_offset_eV": -4.3, "conduction_offset_eV": 0.6, "work_of_separation_J_per_m2": 0.36, "shortest_distance_across_A": 2.09, "interface_dipole_eV": -0.52, "alignment": "straddling (type I), with the lower conduction edge in Cu₂ZnGeSe₄ and the higher valence edge in Cu₂ZnGeSe₄"}, "standard_errors": {}, "definitions": {"valence_offset_eV": "The film's valence edge less the substrate's.", "conduction_offset_eV": "The film's conduction edge less the substrate's.", "work_of_separation_J_per_m2": "The energy to part the interface into two relaxed slabs, with the film still strained.", "shortest_distance_across_A": "The shortest distance between an atom of the substrate and one of the film.", "interface_dipole_eV": "How far joining raises the film's levels against the substrate's, from where a common vacuum level puts them."}, "search": ["the learned potential PET-MAD, with D3's dispersion, relaxed 32 placings, and has a work of separation of 0.51 J/m² for this one", "Cu₂ZnGeSe₄ ends, before relaxing and in one cell of its face, in Cu, Se₂ at 1.3 Å, ZnGe at 2.8 Å (the cut goes through a plane of Cu₂, and leaves it partly filled, with Cu)", "ZrO₂ ends, before relaxing and in one cell of its face, in O, Zr at 1.0 Å, O at 2.1 Å, O at 2.6 Å"], "other_endings": [], "bonding": "shortest distance across 2.09 Å (O–Cu, the film's atom first); contacts within 1.17 times their covalent radii and 0.7 Å of both atoms' shortest: O–Cu 3.2 per nm² at 2.09 Å", "structure": {"cell_A": [[5.562, 5.562, 0.0], [-5.562, 5.562, 0.0], [0.0, 0.0, 53.76]], "symbols": "Cu Se Se Zn Ge Se Se Cu Cu Se Se Zn Ge Se Se Cu Cu Se Se Zn Ge Se Se Cu Cu Se Se Zn Ge Se Se Cu Cu Se Se Zn Ge Se Se Cu Cu Se Se Zn Ge Se Se Cu Cu Se Se Zn Ge Se Se Cu Cu Se Se Zn Ge Se Se Cu O Zr O O Zr O O Zr O O Zr O O Zr O O Zr O O Zr O O Zr O O Zr O O Zr O O Zr O O Zr O O Zr O O Zr O O Zr O O Zr O O Zr O O Zr O O Zr O O Zr O O Zr O O Zr O O Zr O O Zr O O Zr O O Zr O O Zr O O Zr O O Zr O O Zr O O Zr O O Zr O O Zr O O Zr O O Zr O", "substrate_atoms": 64, "positions_from_the_learned_potential_A": [[2.78, 5.58, 6.68], [1.17, 4.06, 6.87], [-1.16, 7.07, 6.87], [-2.78, 8.34, 8.28], [-0.0, 11.12, 8.34], [4.18, 4.2, 9.78], [-4.19, 6.92, 9.78], [-0.0, 8.34, 11.12], [2.78, 5.56, 11.12], [-1.42, 6.98, 12.47], [1.42, 4.14, 12.47], [5.56, 5.56, 13.91], [2.78, 2.78, 13.91], [1.42, 1.42, 15.35], [4.14, 4.14, 15.35], [2.78, 5.56, 16.69], [-0.0, 8.34, 16.69], [1.36, 4.2, 18.03], [-1.36, 6.92, 18.03], [2.78, 2.78, 19.47], [5.56, 5.56, 19.47], [4.2, 4.2, 20.91], [1.36, 1.36, 20.91], [-0.01, 8.33, 22.27], [2.76, 5.53, 22.29], [-1.41, 7.0, 23.65], [1.42, 4.12, 23.66], [0.01, 0.01, 25.11], [-2.76, 8.35, 25.15], [-3.97, 6.82, 26.54], [4.01, 4.32, 26.54], [-0.25, 2.45, 27.3], [-2.79, 5.58, 6.68], [1.17, 9.62, 6.87], [-1.16, 1.51, 6.87], [2.78, 8.34, 8.28], [-0.0, 5.56, 8.34], [-1.38, 4.2, 9.78], [1.37, 6.92, 9.78], [-0.0, 2.78, 11.12], [-2.78, 5.56, 11.12], [4.14, 6.98, 12.47], [1.42, 9.71, 12.47], [-0.0, 5.56, 13.91], [2.78, 8.34, 13.91], [1.42, 6.98, 15.35], [-1.42, 4.14, 15.35], [-2.78, 5.56, 16.69], [-0.0, 2.78, 16.69], [1.36, 9.76, 18.03], [4.2, 6.92, 18.03], [2.78, 8.34, 19.47], [-0.0, 5.56, 19.47], [-1.36, 4.2, 20.91], [1.36, 6.92, 20.91], [0.02, 2.8, 22.27], [-2.76, 5.59, 22.29], [-1.39, 1.4, 23.56], [-4.17, 4.17, 23.56], [-0.01, 5.56, 25.12], [2.78, 8.34, 24.95], [1.54, 6.97, 26.42], [-1.55, 4.14, 26.43], [0.3, 8.71, 27.32], [-0.45, 7.27, 47.08], [-1.01, 8.94, 46.1], [0.66, 9.5, 45.12], [-0.45, 7.27, 44.43], [1.22, 7.81, 43.43], [0.67, 9.49, 42.39], [-0.44, 7.26, 41.82], [-1.0, 8.93, 40.78], [0.67, 9.48, 39.72], [-0.44, 7.26, 39.22], [1.22, 7.81, 38.15], [0.67, 9.48, 37.09], [-0.44, 7.26, 36.58], [-1.0, 8.93, 35.52], [0.67, 9.48, 34.45], [-0.44, 7.26, 33.91], [1.22, 7.83, 32.89], [0.65, 9.48, 31.83], [-0.47, 7.26, 31.2], [-1.04, 8.9, 30.2], [0.69, 9.41, 29.17], [3.99, 5.05, 47.08], [3.44, 6.72, 46.1], [-0.45, 1.71, 45.12], [4.0, 5.05, 44.43], [-5.46, 5.59, 43.43], [-0.44, 1.7, 42.39], [4.01, 5.04, 41.82], [3.45, 6.7, 40.78], [-0.44, 1.7, 39.72], [4.0, 5.03, 39.22], [-5.45, 5.59, 38.15], [-0.44, 1.7, 37.09], [4.01, 5.03, 36.58], [3.45, 6.7, 35.52], [-0.45, 1.7, 34.45], [4.01, 5.03, 33.89], [-5.45, 5.58, 32.87], [-0.49, 1.67, 31.83], [3.98, 5.01, 31.15], [3.37, 6.67, 30.22], [-0.55, 1.76, 29.17], [-3.79, 6.16, 47.08], [1.21, 2.27, 46.1], [-2.68, 8.38, 45.12], [-3.79, 6.16, 44.43], [-2.12, 6.7, 43.43], [-2.66, 8.37, 42.39], [-3.78, 6.15, 41.82], [1.22, 2.25, 40.78], [-2.67, 8.37, 39.72], [-3.78, 6.15, 39.22], [-2.11, 6.7, 38.15], [-2.67, 8.37, 37.09], [-3.78, 6.15, 36.58], [1.22, 2.25, 35.52], [-2.67, 8.38, 34.46], [-3.79, 6.15, 33.89], [-2.11, 6.7, 32.9], [-2.7, 8.36, 31.85], [-3.83, 6.14, 31.13], [1.19, 2.25, 30.2], [-2.7, 8.36, 29.24], [0.66, 3.93, 47.08], [0.1, 5.6, 46.1], [1.77, 6.16, 45.12], [0.66, 3.93, 44.43], [2.33, 4.47, 43.43], [1.78, 6.15, 42.39], [0.67, 3.92, 41.82], [0.11, 5.59, 40.78], [1.78, 6.14, 39.72], [0.67, 3.92, 39.22], [2.34, 4.48, 38.15], [1.78, 6.15, 37.09], [0.67, 3.92, 36.58], [0.11, 5.59, 35.52], [1.78, 6.14, 34.47], [0.66, 3.92, 33.91], [2.34, 4.47, 32.9], [1.77, 6.14, 31.87], [0.63, 3.89, 31.2], [0.09, 5.58, 30.27], [1.74, 6.07, 29.25], [-2.68, 2.82, 47.08], [-3.23, 4.49, 46.1], [-1.57, 5.05, 45.12], [-2.68, 2.82, 44.43], [-1.01, 3.36, 43.43], [-1.55, 5.04, 42.39], [-2.66, 2.81, 41.82], [-3.22, 4.48, 40.78], [-1.56, 5.03, 39.72], [-2.67, 2.81, 39.22], [-1.0, 3.36, 38.15], [-1.55, 5.04, 37.09], [-2.67, 2.81, 36.58], [-3.22, 4.48, 35.52], [-1.56, 5.04, 34.47], [-2.67, 2.81, 33.9], [-0.99, 3.34, 32.89], [-1.61, 5.01, 31.87], [-2.71, 2.8, 31.16], [-3.2, 4.48, 30.21], [-1.56, 5.09, 29.25]], "relaxed_positions_A": [[2.78, 5.58, 6.68], [1.17, 4.06, 6.87], [-1.16, 7.07, 6.87], [-2.78, 8.34, 8.28], [-0.0, 11.12, 8.34], [4.18, 4.2, 9.78], [-4.19, 6.92, 9.78], [0.0, 8.34, 11.12], [2.78, 5.56, 11.12], [-1.42, 6.98, 12.47], [1.42, 4.14, 12.47], [5.56, 5.56, 13.91], [2.78, 2.78, 13.91], [1.42, 1.42, 15.35], [4.14, 4.14, 15.35], [2.78, 5.56, 16.69], [0.0, 8.34, 16.69], [1.36, 4.2, 18.03], [-1.36, 6.92, 18.03], [2.78, 2.78, 19.47], [5.56, 5.56, 19.47], [4.2, 4.2, 20.91], [1.36, 1.36, 20.91], [-0.0, 8.34, 22.25], [2.75, 5.53, 22.27], [-1.4, 7.01, 23.65], [1.41, 4.12, 23.65], [0.02, 0.01, 25.1], [-2.76, 8.35, 25.13], [-3.96, 6.81, 26.58], [4.0, 4.34, 26.58], [-0.22, 2.47, 27.22], [-2.79, 5.58, 6.68], [1.17, 9.62, 6.87], [-1.16, 1.51, 6.87], [2.78, 8.34, 8.28], [-0.0, 5.56, 8.34], [-1.38, 4.2, 9.78], [1.37, 6.92, 9.78], [0.0, 2.78, 11.12], [-2.78, 5.56, 11.12], [4.14, 6.98, 12.47], [1.42, 9.71, 12.47], [0.0, 5.56, 13.91], [2.78, 8.34, 13.91], [1.42, 6.98, 15.35], [-1.42, 4.14, 15.35], [-2.78, 5.56, 16.69], [0.0, 2.78, 16.69], [1.36, 9.76, 18.03], [4.2, 6.92, 18.03], [2.78, 8.34, 19.47], [0.0, 5.56, 19.47], [-1.36, 4.2, 20.91], [1.36, 6.92, 20.91], [0.01, 2.79, 22.25], [-2.75, 5.59, 22.27], [-1.39, 1.38, 23.56], [-4.17, 4.18, 23.56], [-0.01, 5.56, 25.1], [2.78, 8.34, 24.92], [1.56, 6.96, 26.43], [-1.57, 4.16, 26.44], [0.27, 8.69, 27.24], [-0.47, 7.26, 47.05], [-1.03, 8.93, 46.06], [0.64, 9.49, 45.09], [-0.47, 7.26, 44.4], [1.2, 7.8, 43.39], [0.65, 9.48, 42.36], [-0.46, 7.25, 41.78], [-1.02, 8.92, 40.75], [0.65, 9.47, 39.69], [-0.46, 7.25, 39.18], [1.2, 7.81, 38.12], [0.65, 9.48, 37.06], [-0.46, 7.25, 36.55], [-1.02, 8.92, 35.49], [0.65, 9.47, 34.44], [-0.46, 7.25, 33.89], [1.2, 7.83, 32.84], [0.66, 9.49, 31.82], [-0.46, 7.27, 31.17], [-1.02, 8.91, 30.13], [0.72, 9.4, 29.16], [3.98, 5.04, 47.05], [3.42, 6.71, 46.06], [-0.47, 1.7, 45.09], [3.98, 5.04, 44.4], [-5.47, 5.58, 43.39], [-0.46, 1.69, 42.36], [3.99, 5.03, 41.78], [3.43, 6.69, 40.75], [-0.46, 1.69, 39.69], [3.99, 5.02, 39.18], [-5.47, 5.58, 38.12], [-0.46, 1.69, 37.06], [3.99, 5.03, 36.55], [3.43, 6.69, 35.49], [-0.46, 1.69, 34.44], [3.99, 5.02, 33.87], [-5.47, 5.58, 32.83], [-0.49, 1.67, 31.82], [3.99, 5.01, 31.12], [3.37, 6.67, 30.18], [-0.56, 1.76, 29.16], [-3.81, 6.15, 47.05], [1.2, 2.26, 46.06], [-2.7, 8.38, 45.09], [-3.81, 6.15, 44.4], [-2.14, 6.69, 43.39], [-2.68, 8.36, 42.36], [-3.79, 6.14, 41.78], [1.21, 2.25, 40.75], [-2.69, 8.36, 39.69], [-3.8, 6.14, 39.18], [-2.13, 6.69, 38.12], [-2.68, 8.36, 37.06], [-3.8, 6.14, 36.55], [1.21, 2.25, 35.49], [-2.69, 8.36, 34.45], [-3.8, 6.14, 33.87], [-2.13, 6.71, 32.85], [-2.7, 8.36, 31.84], [-3.83, 6.14, 31.11], [1.19, 2.25, 30.13], [-2.7, 8.35, 29.24], [0.64, 3.93, 47.05], [0.08, 5.6, 46.06], [1.75, 6.15, 45.09], [0.64, 3.93, 44.4], [2.31, 4.47, 43.39], [1.77, 6.14, 42.36], [0.66, 3.92, 41.78], [0.09, 5.58, 40.75], [1.76, 6.14, 39.69], [0.65, 3.91, 39.18], [2.32, 4.47, 38.12], [1.76, 6.14, 37.06], [0.65, 3.91, 36.55], [0.09, 5.58, 35.49], [1.76, 6.13, 34.46], [0.65, 3.91, 33.89], [2.32, 4.46, 32.85], [1.77, 6.14, 31.86], [0.63, 3.88, 31.17], [0.09, 5.58, 30.23], [1.74, 6.06, 29.24], [-2.7, 2.81, 47.05], [-3.25, 4.48, 46.06], [-1.58, 5.04, 45.09], [-2.7, 2.81, 44.4], [-1.02, 3.35, 43.39], [-1.57, 5.03, 42.36], [-2.68, 2.8, 41.78], [-3.24, 4.47, 40.75], [-1.57, 5.02, 39.69], [-2.69, 2.8, 39.18], [-1.02, 3.36, 38.12], [-1.57, 5.03, 37.06], [-2.69, 2.8, 36.55], [-3.24, 4.47, 35.49], [-1.58, 5.03, 34.46], [-2.69, 2.8, 33.88], [-1.02, 3.34, 32.84], [-1.59, 5.02, 31.86], [-2.7, 2.8, 31.15], [-3.2, 4.48, 30.17], [-1.56, 5.1, 29.24]], "largest_force_eV_per_A": 0.071}, "notes_on_the_results": {"known_limit": "Our DFT code often warns that a k-mesh, which is shifted off Γ, lacks the crystal's symmetry. For 107 bulk crystals with that warning, the HSE06 gaps were within 0.1 eV of VASP's. Its effect on the slabs is untested. ", "warnings": ["Cu₂ZnGeSe₄'s bare levels, and so the dipole, are those of its partly filled plane, and may be far from a real surface's. So may the line-up, where the crystals hardly bond.", "In the slab of ZrO₂, the elements' potentials have shifted from the bulk's by amounts that differ by 0.33 eV, and their mean places its edges."]}, "run_times": ["structure search with the learned potential PET-MAD and D3 (169 atoms): 399 s on 16 vCPUs (AMD EPYC).", "r²SCAN+rVV10 potentials and edges of a bulk crystal in our DFT code, 2 runs (6 to 8 atoms): 4 to 9 s each on 16 vCPUs (AMD EPYC, Intel Xeon).", "HSE06 band edges of a bulk crystal in our DFT code, 2 runs (6 to 8 atoms): 6 to 12 s each on 16 vCPUs (AMD EPYC).", "r²SCAN+rVV10 relaxation of a slab in our DFT code, 3 runs (64 to 169 atoms): 68 to 880 s each on 16 vCPUs (AMD EPYC, Intel Xeon).", "r²SCAN+rVV10 single point of a slab in our DFT code, 3 runs (64 to 169 atoms): 53 to 1,497 s each on 16 vCPUs (AMD EPYC, Intel Xeon)."]}